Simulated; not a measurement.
{"material": "P6₃/mmc Mg(10-10) on Pnna GeAsSe(001)", "family": "metals on semiconductors and insulators", "design": {"substrate": "GeAsSe", "film": "Mg", "fit": 1}, "method": "One abrupt interface between two stoichiometric slabs in vacuum, at 0 K, with the film strained to the substrate. Indices are on the axes of each space group's standard setting. Each crystal was relaxed beforehand in r²SCAN+rVV10 in VASP. The learned potential PET-MAD ranked its faces and endings, and with D3 chose the arrangement, and but for magnetic metals and some other magnets set the film's thinning and inner displacements and each slab's far face, which DFT holds as they are. r²SCAN+rVV10 in our DFT code (PAW, 480 eV, dipole correction) relaxed up to 6 Å on each side of the interface, and the same atoms of each slab alone, for up to three pairs of endings. The values are those of the pair with the highest work of separation less the cost of its two cuts, which is the potential's less what the bare slabs gain in DFT. Band edges are those of the unstrained bulk crystals in HSE06, plus any spin–orbit shift from r²SCAN in VASP, lined up by the atoms' potentials in each slab's middle, and followed to the interface along any field there.", "check_against_measurements": {"summary": "The barriers were compared with published measurements on 249 pairs, whatever face was measured and with a pair's two barriers related by its measured gap, and were 0.45 eV off for electrons and 0.53 for holes (root mean square), with the largest misses on wide gaps. Their differences between two substrates under one metal beat predicting none, though for electrons only narrowly without the gaps of over 5 eV, but those between two metals on one substrate didn't: they were 0.44 eV off against 0.38, though 70% of those measured at 0.2 eV or more had the right sign. The works were compared with those of 62 pairs, mostly from liquid drops on ceramics or glass and then raised by 28% (the median by which the solid metals' calculated surface energies exceed their liquids' measured surface tensions), and were 0.76 J/m² too high on average, most of all on nitrides, SiC and diamond, and their differences were worse than predicting none (1.04 against 0.54 J/m²). The dipole is unchecked. Where two metals' barriers were calculated to differ by 0.65 eV or more, the measured difference was typically a third of that, so a ranking of metals is the calculation's, and may not hold in real contacts. The 25 electron barriers that were calculated at 0.6 eV or less, with 1.5 eV or more for holes, were 0.5 eV too low on average. About a fifth of the library was added after this comparison: most of its magnets, ordered alloys and semimetals, every crystal of over 24 atoms, and those with Pr, Nd or a noble gas. Eleven electron barriers with those metals, seven of them Cr's, were then 0.77 eV off, or 0.43 without Cr on BN, which was 2.2 eV too low. Three more were stopped unfinished.", "properties": {"electron barrier": {"bar": "missed, with an error in a change of substrate of 0.63 eV, against a bar of 0.40 and 1.31 for predicting no change", "least_change_taken_as_resolved": "0.65 eV"}, "hole barrier": {"bar": "missed, with an error in a change of substrate of 0.80 eV, against a bar of 0.40 and 1.71 for predicting no change", "least_change_taken_as_resolved": "0.8 eV"}}, "failed": {"a barrier's change between two metals on one substrate": "an error of 0.44 eV, against a bar of 0.40 and 0.38 for predicting no change", "work of separation": "an error in a change of 1.04 J/m², against a bar of 0.45 and 0.54 for predicting no change"}}, "known_limit": "Against measurements of liquid metals on crystals with a gap, this method's works of separation did worse than predicting no change. They are those of ideal, clean faces, and can be many times the measured ones, above all on diamond, SiC and nitrides.", "warnings": ["Nothing tests how far the two crystals would react in time, or whether this interface could be grown. Other faces, endings or oxygen contents can give very different values."], "caution": "Some of these results are doubtful; see the notes after them.", "substrate": {"formula": "GeAsSe", "space_group": "Pnna", "lattice_lengths_A": [5.091, 10.189, 11.843], "face": "(001)", "cells_in_the_ending": 1, "outer_planes_before_relaxing": "As₂Se₂, Ge₃ at 1.6 Å, Ge at 1.8 Å", "on_the_relaxed_bare_face": "each element's outermost atom lies at a depth of 0.0 Å for Se, 0.3 Å for As and 1.5 Å for Ge", "hse06_gap_eV": 2.28, "r2scan_rvv10_gap_without_spin_orbit_coupling_eV": 1.83, "spin_orbit_coupling_included": true, "bare_ionisation_energy_eV": 6.04, "bare_electron_affinity_eV": 3.76}, "film": {"formula": "Mg", "space_group": "P6_3/mmc", "lattice_lengths_A": [3.142, 3.142, 5.236], "face": "(10-10)", "cells_in_the_ending": 1, "outer_planes_before_relaxing": "Mg, Mg at 0.9 Å, Mg at 2.7 Å", "note": "The lattice lengths are the unstrained crystal's, and the bare levels the strained film's.", "bare_work_function_eV": 3.73}, "fit": "10 cells of Mg(10-10) on 3 of GeAsSe(001), with [0001] along [010], in 155.6 Å² and 244 atoms; the film is strained by −2.7% and −2.8% in the plane and +1.9% along its normal", "values": {"electron_barrier_eV": 0.99, "hole_barrier_eV": 1.29, "work_of_separation_J_per_m2": 0.79, "shortest_distance_across_A": 2.51, "interface_dipole_eV": -1.02}, "standard_errors": {}, "definitions": {"electron_barrier_eV": "The substrate's conduction edge less the Fermi level.", "hole_barrier_eV": "The Fermi level less the substrate's valence edge.", "work_of_separation_J_per_m2": "The energy to part the interface into two relaxed slabs, with the film still strained.", "shortest_distance_across_A": "The shortest distance between an atom of the substrate and one of the film.", "interface_dipole_eV": "How far joining raises the film's levels against the substrate's, from where a common vacuum level puts them."}, "search": ["the learned potential PET-MAD, with D3's dispersion, relaxed 32 placings, and has a work of separation of 0.83 J/m² for this one", "GeAsSe ends, before relaxing and in one cell of its face, in As₂Se₂, Ge₃ at 1.6 Å, Ge at 1.8 Å", "Mg ends, before relaxing and in one cell of its face, in Mg, Mg at 0.9 Å, Mg at 2.7 Å"], "other_endings": [], "bonding": "shortest distance across 2.51 Å (Mg–Se, the film's atom first); contacts within 1.17 times their covalent radii and 0.7 Å of both atoms' shortest: Mg–Se 10.3 per nm² at 2.51–3.05 Å, Mg–As 5.1 per nm² at 2.67–2.98 Å", "structure": {"cell_A": [[0.0, 10.189, 0.0], [-15.273, 0.0, 0.0], [0.0, 0.0, 50.4]], "symbols": "Se Se As As Ge Ge Ge Ge As As Se Se Se Se As As Ge Ge Ge Ge As As Se Se Se Se As As Ge Ge Ge Ge As As Se Se Se Se As As Ge Ge Ge Ge As As Se Se Se Se As As Ge Ge Ge Ge As As Se Se Se Se As As Ge Ge Ge Ge As As Se Se Se Se As As Ge Ge Ge Ge As As Se Se Se Se As As Ge Ge Ge Ge As As Se Se Se Se As As Ge Ge Ge Ge As As Se Se Se Se As As Ge Ge Ge Ge As As Se Se Se Se As As Ge Ge Ge Ge As As Se Se Se Se As As Ge Ge Ge Ge As As Se Se Mg Mg Mg Mg Mg Mg Mg Mg Mg Mg Mg Mg Mg Mg Mg Mg Mg Mg Mg Mg Mg Mg Mg Mg Mg Mg Mg Mg Mg Mg Mg Mg Mg Mg Mg Mg Mg Mg Mg Mg Mg Mg Mg Mg Mg Mg Mg Mg Mg Mg Mg Mg Mg Mg Mg Mg Mg Mg Mg Mg Mg Mg Mg Mg Mg Mg Mg Mg Mg Mg Mg Mg Mg Mg Mg Mg Mg Mg Mg Mg Mg Mg Mg Mg Mg Mg Mg Mg Mg Mg Mg Mg Mg Mg Mg Mg Mg Mg Mg Mg", "substrate_atoms": 144, "positions_from_the_learned_potential_A": [[-5.44, 1.58, 7.58], [-7.28, 8.61, 7.57], [-9.78, 5.96, 7.85], [-8.03, 4.23, 7.85], [-6.36, 10.19, 9.06], [-8.66, 7.64, 9.25], [-9.15, 2.56, 9.25], [-6.36, 5.1, 9.46], [-9.78, 9.31, 10.66], [-8.04, 0.88, 10.65], [-5.46, 3.49, 10.93], [-7.26, 6.7, 10.93], [-9.82, 6.69, 13.55], [-8.0, 3.5, 13.55], [-5.49, 0.87, 13.79], [-7.24, 9.32, 13.79], [-8.91, 5.09, 15.04], [-6.59, 2.55, 15.22], [-6.14, 7.64, 15.22], [-8.91, 0.0, 15.39], [-5.49, 4.22, 16.64], [-7.24, 5.97, 16.64], [-9.82, 8.6, 16.88], [-8.0, 1.59, 16.88], [-5.46, 1.59, 19.48], [-7.27, 8.6, 19.48], [-9.78, 5.97, 19.71], [-8.04, 4.22, 19.71], [-6.36, 0.0, 20.96], [-8.69, 7.64, 21.14], [-9.13, 2.55, 21.14], [-6.36, 5.09, 21.31], [-9.78, 9.32, 22.56], [-8.04, 0.87, 22.56], [-5.46, 3.5, 22.8], [-7.27, 6.69, 22.8], [-9.81, 6.56, 25.4], [-7.74, 3.63, 25.83], [-5.56, 0.91, 25.76], [-7.23, 9.3, 25.84], [-8.89, 5.23, 27.11], [-6.43, 2.47, 27.42], [-6.24, 7.77, 27.46], [-9.12, 9.83, 27.38], [-4.94, 3.82, 28.86], [-7.74, 6.44, 28.93], [-11.56, 9.51, 29.9], [-7.9, 1.29, 29.07], [-0.35, 1.58, 7.58], [-2.19, 8.61, 7.57], [-4.69, 5.96, 7.85], [-2.94, 4.23, 7.85], [-1.27, 10.19, 9.06], [-3.57, 7.64, 9.25], [-4.06, 2.56, 9.25], [-1.27, 5.1, 9.46], [-4.69, 9.31, 10.66], [-2.95, 0.88, 10.65], [-0.37, 3.49, 10.93], [-2.17, 6.7, 10.93], [-4.73, 6.69, 13.55], [-2.91, 3.5, 13.55], [-0.4, 0.87, 13.79], [-2.15, 9.32, 13.79], [-3.82, 5.09, 15.04], [-1.5, 2.55, 15.22], [-1.05, 7.64, 15.22], [-3.82, 0.0, 15.39], [-0.4, 4.22, 16.64], [-2.15, 5.97, 16.64], [-4.73, 8.6, 16.88], [-2.91, 1.59, 16.88], [-0.36, 1.59, 19.48], [-2.18, 8.6, 19.48], [-4.69, 5.97, 19.71], [-2.95, 4.22, 19.71], [-1.27, 0.0, 20.96], [-3.6, 7.64, 21.14], [-4.04, 2.55, 21.14], [-1.27, 5.09, 21.31], [-4.69, 9.32, 22.56], [-2.95, 0.87, 22.56], [-0.36, 3.5, 22.8], [-2.18, 6.69, 22.8], [-4.99, 6.62, 25.8], [-2.89, 3.73, 25.3], [-0.48, 0.86, 25.47], [-2.22, 9.28, 25.52], [-3.81, 5.01, 27.03], [-1.85, 2.34, 26.96], [-1.07, 7.61, 26.88], [-3.59, 0.38, 27.17], [-0.52, 4.09, 28.37], [-2.07, 6.0, 28.47], [-4.62, 8.95, 28.99], [-1.56, 0.74, 29.66], [-10.53, 1.58, 7.58], [-12.37, 8.61, 7.57], [-14.87, 5.96, 7.85], [-13.13, 4.23, 7.85], [-11.45, 10.19, 9.06], [-13.75, 7.64, 9.25], [-14.24, 2.56, 9.25], [-11.45, 5.1, 9.46], [-14.87, 9.31, 10.66], [-13.13, 0.88, 10.65], [-10.56, 3.49, 10.93], [-12.35, 6.7, 10.93], [-14.91, 6.69, 13.55], [-13.09, 3.5, 13.55], [-10.58, 0.87, 13.79], [-12.33, 9.32, 13.79], [-14.0, 5.09, 15.04], [-11.68, 2.55, 15.22], [-11.23, 7.64, 15.22], [-14.0, 0.0, 15.39], [-10.58, 4.22, 16.64], [-12.33, 5.97, 16.64], [-14.91, 8.6, 16.88], [-13.09, 1.59, 16.88], [-10.55, 1.59, 19.48], [-12.36, 8.6, 19.48], [-14.87, 5.97, 19.71], [-13.13, 4.22, 19.71], [-11.46, 0.0, 20.96], [-13.78, 7.64, 21.14], [-14.22, 2.55, 21.14], [-11.46, 5.09, 21.31], [-14.87, 9.32, 22.56], [-13.13, 0.87, 22.56], [-10.55, 3.5, 22.8], [-12.36, 6.69, 22.8], [-14.98, 6.55, 25.27], [-12.99, 3.67, 25.26], [-10.44, 0.91, 25.65], [-12.2, 9.36, 25.53], [-14.02, 5.08, 26.86], [-11.64, 2.64, 26.89], [-10.92, 7.88, 27.09], [-14.0, 0.02, 26.96], [-10.64, 4.2, 28.53], [-12.26, 6.07, 28.37], [-14.64, 8.38, 28.44], [-13.41, 1.88, 28.43], [-7.76, 10.15, 42.83], [-6.23, 7.6, 41.95], [-6.23, 10.15, 40.08], [-4.7, 7.61, 39.13], [-7.75, 10.15, 37.31], [-6.23, 7.61, 36.35], [-6.19, 10.16, 34.53], [-4.7, 7.61, 33.5], [-7.64, 0.01, 31.76], [-6.21, 7.66, 30.84], [-7.76, 5.06, 42.83], [-6.23, 2.51, 41.95], [-6.23, 5.06, 40.08], [-4.7, 2.51, 39.13], [-7.75, 5.06, 37.31], [-6.23, 2.51, 36.35], [-6.23, 5.07, 34.47], [-4.66, 2.51, 33.47], [-7.75, 5.16, 31.64], [-6.23, 2.54, 30.87], [-10.82, 10.15, 42.83], [-9.29, 7.6, 41.95], [-9.28, 10.15, 40.08], [-7.76, 7.61, 39.13], [-10.81, 10.15, 37.31], [-9.28, 7.61, 36.35], [-9.22, 10.17, 34.62], [-7.82, 7.65, 33.45], [-10.55, 0.17, 32.03], [-9.42, 7.9, 30.39], [-10.82, 5.06, 42.83], [-9.29, 2.51, 41.95], [-9.28, 5.06, 40.08], [-7.76, 2.51, 39.13], [-10.81, 5.06, 37.31], [-9.28, 2.51, 36.35], [-9.26, 5.09, 34.55], [-7.77, 2.55, 33.52], [-10.74, 5.16, 31.81], [-9.28, 2.76, 30.73], [-13.87, 10.15, 42.83], [-12.34, 7.6, 41.95], [-12.34, 10.15, 40.08], [-10.81, 7.61, 39.13], [-13.86, 10.15, 37.31], [-12.34, 7.61, 36.35], [-12.28, 10.16, 34.57], [-10.83, 7.63, 33.56], [-13.61, 10.01, 31.72], [-12.45, 7.29, 30.76], [-13.87, 5.06, 42.83], [-12.34, 2.51, 41.95], [-12.34, 5.06, 40.08], [-10.81, 2.51, 39.13], [-13.86, 5.06, 37.31], [-12.34, 2.51, 36.35], [-12.35, 5.05, 34.55], [-10.82, 2.62, 33.59], [-13.89, 4.96, 31.83], [-12.26, 2.54, 30.83], [-1.65, 10.15, 42.83], [-0.12, 7.6, 41.95], [-0.12, 10.15, 40.08], [-13.87, 7.61, 39.13], [-1.64, 10.15, 37.31], [-0.12, 7.61, 36.35], [-0.07, 10.12, 34.58], [-13.87, 7.58, 33.55], [-1.5, 10.03, 31.99], [-0.15, 7.48, 30.92], [-1.65, 5.06, 42.83], [-0.12, 2.51, 41.95], [-0.12, 5.06, 40.08], [-13.87, 2.51, 39.13], [-1.64, 5.06, 37.31], [-0.12, 2.51, 36.35], [-0.12, 5.03, 34.55], [-13.88, 2.39, 33.47], [-1.68, 4.95, 31.78], [-0.03, 2.54, 30.65], [-4.71, 10.15, 42.83], [-3.18, 7.6, 41.95], [-3.18, 10.15, 40.08], [-1.65, 7.61, 39.13], [-4.7, 10.15, 37.31], [-3.17, 7.61, 36.35], [-3.15, 10.15, 34.56], [-1.68, 7.51, 33.57], [-4.61, 10.17, 31.74], [-3.14, 7.46, 30.67], [-4.71, 5.06, 42.83], [-3.18, 2.51, 41.95], [-3.18, 5.06, 40.08], [-1.65, 2.51, 39.13], [-4.7, 5.06, 37.31], [-3.17, 2.51, 36.35], [-3.2, 5.05, 34.56], [-1.64, 2.51, 33.57], [-4.68, 5.06, 31.69], [-3.19, 2.54, 30.45]], "relaxed_positions_A": [[-5.44, 1.58, 7.58], [-7.28, 8.61, 7.57], [-9.78, 5.96, 7.85], [-8.03, 4.23, 7.85], [-6.36, 10.19, 9.06], [-8.66, 7.64, 9.25], [-9.15, 2.56, 9.25], [-6.36, 5.1, 9.46], [-9.78, 9.31, 10.66], [-8.04, 0.88, 10.65], [-5.46, 3.49, 10.93], [-7.26, 6.7, 10.93], [-9.82, 6.69, 13.55], [-8.0, 3.5, 13.55], [-5.49, 0.87, 13.79], [-7.24, 9.32, 13.79], [-8.91, 5.09, 15.04], [-6.59, 2.55, 15.22], [-6.14, 7.64, 15.22], [-8.91, 0.0, 15.39], [-5.49, 4.22, 16.64], [-7.24, 5.97, 16.64], [-9.82, 8.6, 16.88], [-8.0, 1.59, 16.88], [-5.46, 1.59, 19.48], [-7.27, 8.6, 19.48], [-9.78, 5.97, 19.71], [-8.04, 4.22, 19.71], [-6.36, 0.0, 20.96], [-8.69, 7.64, 21.14], [-9.13, 2.55, 21.14], [-6.36, 5.09, 21.31], [-9.78, 9.32, 22.56], [-8.04, 0.87, 22.56], [-5.46, 3.5, 22.8], [-7.27, 6.69, 22.8], [-9.84, 6.41, 25.21], [-7.76, 3.53, 25.73], [-5.56, 0.79, 25.8], [-7.33, 9.28, 25.9], [-8.87, 5.19, 26.97], [-6.41, 2.44, 27.35], [-6.28, 7.69, 27.38], [-9.21, 9.64, 27.64], [-4.94, 3.84, 28.71], [-7.78, 6.37, 28.84], [-11.52, 9.5, 29.95], [-7.75, 1.44, 29.19], [-0.35, 1.58, 7.58], [-2.19, 8.61, 7.57], [-4.69, 5.96, 7.85], [-2.94, 4.23, 7.85], [-1.27, 10.19, 9.06], [-3.57, 7.64, 9.25], [-4.06, 2.56, 9.25], [-1.27, 5.1, 9.46], [-4.69, 9.31, 10.66], [-2.95, 0.88, 10.65], [-0.37, 3.49, 10.93], [-2.17, 6.7, 10.93], [-4.73, 6.69, 13.55], [-2.91, 3.5, 13.55], [-0.4, 0.87, 13.79], [-2.15, 9.32, 13.79], [-3.82, 5.09, 15.04], [-1.5, 2.55, 15.22], [-1.05, 7.64, 15.22], [-3.82, 0.0, 15.39], [-0.4, 4.22, 16.64], [-2.15, 5.97, 16.64], [-4.73, 8.6, 16.88], [-2.91, 1.59, 16.88], [-0.36, 1.59, 19.48], [-2.18, 8.6, 19.48], [-4.69, 5.97, 19.71], [-2.95, 4.22, 19.71], [-1.27, 0.0, 20.96], [-3.6, 7.64, 21.14], [-4.04, 2.55, 21.14], [-1.27, 5.09, 21.31], [-4.69, 9.32, 22.56], [-2.95, 0.87, 22.56], [-0.36, 3.5, 22.8], [-2.18, 6.69, 22.8], [-5.0, 6.63, 25.69], [-2.84, 3.78, 25.17], [-0.44, 0.85, 25.45], [-2.24, 9.34, 25.6], [-3.82, 5.01, 26.92], [-1.85, 2.38, 26.84], [-1.07, 7.61, 26.84], [-3.54, 0.45, 27.36], [-0.55, 4.07, 28.28], [-2.08, 5.98, 28.38], [-4.73, 8.73, 29.04], [-1.79, 0.73, 29.74], [-10.53, 1.58, 7.58], [-12.37, 8.61, 7.57], [-14.87, 5.96, 7.85], [-13.13, 4.23, 7.85], [-11.45, 10.19, 9.06], [-13.75, 7.64, 9.25], [-14.24, 2.56, 9.25], [-11.45, 5.1, 9.46], [-14.87, 9.31, 10.66], [-13.13, 0.88, 10.65], [-10.56, 3.49, 10.93], [-12.35, 6.7, 10.93], [-14.91, 6.69, 13.55], [-13.09, 3.5, 13.55], [-10.58, 0.87, 13.79], [-12.33, 9.32, 13.79], [-14.0, 5.09, 15.04], [-11.68, 2.55, 15.22], [-11.23, 7.64, 15.22], [-14.0, 0.0, 15.39], [-10.58, 4.22, 16.64], [-12.33, 5.97, 16.64], [-14.91, 8.6, 16.88], [-13.09, 1.59, 16.88], [-10.55, 1.59, 19.48], [-12.36, 8.6, 19.48], [-14.87, 5.97, 19.71], [-13.13, 4.22, 19.71], [-11.46, 0.0, 20.96], [-13.78, 7.64, 21.14], [-14.22, 2.55, 21.14], [-11.46, 5.09, 21.31], [-14.87, 9.32, 22.56], [-13.13, 0.87, 22.56], [-10.55, 3.5, 22.8], [-12.36, 6.69, 22.8], [-14.93, 6.59, 25.24], [-13.04, 3.57, 25.24], [-10.41, 0.78, 25.78], [-12.28, 9.34, 25.47], [-14.02, 5.06, 26.8], [-11.64, 2.58, 26.86], [-10.9, 7.8, 26.85], [-14.0, -0.0, 26.99], [-10.63, 4.2, 28.41], [-12.19, 6.08, 28.23], [-14.69, 8.38, 28.46], [-13.39, 1.86, 28.45], [-7.76, 10.17, 42.98], [-6.24, 7.63, 42.1], [-6.23, 10.17, 40.23], [-4.71, 7.63, 39.29], [-7.76, 10.18, 37.46], [-6.23, 7.63, 36.5], [-6.19, 10.19, 34.63], [-4.71, 7.66, 33.59], [-7.55, 0.09, 31.79], [-6.23, 7.65, 30.87], [-7.76, 5.08, 42.98], [-6.24, 2.53, 42.1], [-6.23, 5.08, 40.23], [-4.71, 2.53, 39.29], [-7.76, 5.08, 37.46], [-6.23, 2.53, 36.5], [-6.24, 5.1, 34.61], [-4.69, 2.51, 33.54], [-7.76, 5.22, 31.72], [-6.21, 2.67, 30.89], [-10.82, 10.17, 42.98], [-9.29, 7.63, 42.1], [-9.29, 10.17, 40.23], [-7.76, 7.63, 39.29], [-10.81, 10.18, 37.46], [-9.29, 7.63, 36.5], [-9.22, 10.2, 34.73], [-7.83, 7.72, 33.52], [-10.49, 0.22, 32.07], [-9.35, 7.99, 30.27], [-10.82, 5.08, 42.98], [-9.29, 2.53, 42.1], [-9.29, 5.08, 40.23], [-7.76, 2.53, 39.29], [-10.81, 5.08, 37.46], [-9.29, 2.53, 36.5], [-9.27, 5.12, 34.67], [-7.79, 2.58, 33.61], [-10.76, 5.17, 31.88], [-9.29, 2.84, 30.71], [-13.87, 10.17, 42.98], [-12.35, 7.63, 42.1], [-12.34, 10.17, 40.23], [-10.82, 7.63, 39.29], [-13.87, 10.18, 37.46], [-12.34, 7.63, 36.5], [-12.29, 10.18, 34.67], [-10.84, 7.66, 33.64], [-13.57, 10.01, 31.75], [-12.47, 7.24, 30.64], [-13.87, 5.08, 42.98], [-12.35, 2.53, 42.1], [-12.34, 5.08, 40.23], [-10.82, 2.53, 39.29], [-13.87, 5.08, 37.46], [-12.34, 2.53, 36.5], [-12.35, 5.08, 34.66], [-10.82, 2.63, 33.66], [-13.89, 4.97, 31.89], [-12.27, 2.56, 30.84], [-1.66, 10.17, 42.98], [-0.13, 7.63, 42.1], [-0.12, 10.17, 40.23], [-13.87, 7.63, 39.29], [-1.65, 10.18, 37.46], [-0.12, 7.63, 36.5], [-0.07, 10.14, 34.73], [-13.88, 7.6, 33.62], [-1.39, 10.04, 32.06], [-0.14, 7.5, 30.94], [-1.66, 5.08, 42.98], [-0.13, 2.53, 42.1], [-0.12, 5.08, 40.23], [-13.87, 2.53, 39.29], [-1.65, 5.08, 37.46], [-0.12, 2.53, 36.5], [-0.12, 5.04, 34.65], [-13.9, 2.4, 33.51], [-1.66, 4.97, 31.84], [-0.07, 2.52, 30.6], [-4.71, 10.17, 42.98], [-3.18, 7.63, 42.1], [-3.18, 10.17, 40.23], [-1.65, 7.63, 39.29], [-4.7, 10.18, 37.46], [-3.18, 7.63, 36.5], [-3.15, 10.16, 34.65], [-1.7, 7.55, 33.64], [-4.49, 10.2, 31.7], [-3.13, 7.38, 30.65], [-4.71, 5.08, 42.98], [-3.18, 2.53, 42.1], [-3.18, 5.08, 40.23], [-1.65, 2.53, 39.29], [-4.7, 5.08, 37.46], [-3.18, 2.53, 36.5], [-3.21, 5.08, 34.69], [-1.66, 2.52, 33.65], [-4.7, 5.11, 31.86], [-3.22, 2.72, 30.43]], "largest_force_eV_per_A": 0.063}, "notes_on_the_results": {"warnings": ["The joined cell has rearranged, moving an atom of Se in GeAsSe by 2.3 Å, and another search could end elsewhere.", "The crystals have begun to react or mix, and the values include that. These atoms have lost at least half of their shortest bonds to their own crystal, and are bonded to the other: 2 Se of GeAsSe (from Ge to Mg)."]}, "run_times": ["structure search with the learned potential PET-MAD and D3 (244 atoms): 489 s on 16 vCPUs (AMD EPYC).", "r²SCAN+rVV10 potentials and edges of a bulk crystal in our DFT code (24 atoms): 32 s on 16 vCPUs (Intel Xeon).", "HSE06 band edges of a bulk crystal in our DFT code (24 atoms): 33 s on 60 vCPUs (Intel Xeon).", "r²SCAN+rVV10 relaxation of a slab in our DFT code, 3 runs (100 to 244 atoms): 52 to 1,518 s each on 16 vCPUs (AMD EPYC).", "r²SCAN+rVV10 single point of a slab in our DFT code (244 atoms): 526 s on 60 vCPUs (AMD EPYC).", "r²SCAN+rVV10 single point of a slab in our DFT code, 2 runs (100 to 144 atoms): 45 to 547 s each on 16 vCPUs (AMD EPYC, Intel Xeon)."]}